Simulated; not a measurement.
{"formula": "K2Ge4O7", "space_group": "P-3m1", "property": "relaxed structure and formation energy", "method": {"name": "r²SCAN", "program": "dft", "known_error": "On oxides and halides in our tests, it missed measured formation enthalpies by 0.07 eV per atom and volumes by 1% on average. Its competing phases and elements may have used any of our builds. Put on one zero, their energies agreed within 0.13 meV per atom in nine of ten, but about one magnetic run in fifty ended in another state."}, "notes": ["A learned potential took the relaxation's first steps, and DFT finished it. No distortion of lower symmetry was looked for, except any that an order of spins or orbitals brings, so the crystal may be unstable against one.", "The hull is built from a list of measured and predicted phases of these elements, in the same method. Most of those were relaxed by a learned potential and then loosely by DFT, which in a few left the potential's cell as it was.", "A label such as Ge1 counts that element's sites, in the structure's order.", "The formation energy is relative to bcc K, diamond Ge and O₂ molecules.", "Our list of phases has no other structure of this formula, so none was compared.", "The gap in r²SCAN is typically 20 to 30% too narrow, by our tests."], "values": {"formation_energy_eV_per_atom": -1.793, "energy_above_hull_meV_per_atom": 0, "cohesive_energy_eV_per_atom": 4.65, "band_gap_eV": 3.69, "gap_is_direct": false, "least_direct_gap_eV": 3.87, "density_g_per_cm3": 3.79, "volume_Å3_per_atom": 16.2, "magnetic_order": "none", "dimensions_of_bonding": 3, "is_polar": false, "nearest_neighbours_Å": {"Ge–O": 1.73, "K–O": 2.85}, "neighbours": {"K": "9 O (3 at 2.85 and 6 at 2.91 Å)", "Ge1": "4 O (1 at 1.73 and 3 at 1.75 Å) [GeO₄ tetrahedron]", "Ge2": "3 O at 1.91 Å [GeO₃ trigonal pyramid]", "O1": "2 Ge at 1.73 Å (180° apart)", "O2": "2 Ge at 1.75 and 1.91 Å (125° apart) and 3 K (1 at 2.85 and 2 at 2.91 Å)"}, "shortest_distances_of_other_pairs_Å": {"Ge–Ge": 3.24, "K–Ge": 3.51, "K–K": 3.54}, "lowest_mixture_of_other_formulas": [{"formula": "K2Ge4O9", "space_group": "P-3c1", "share_of_atoms": 0.769, "formation_energy_eV_per_atom": -1.929}, {"formula": "K2GeO3", "space_group": "Cmce", "share_of_atoms": 0.154, "formation_energy_eV_per_atom": -1.932, "structure_is_by_analogy": true}, {"formula": "Ge", "share_of_atoms": 0.077}], "energy_above_that_mixture_meV_per_atom": -12}, "structure": {"cell": {"a": 5.541, "c": 7.918}, "sites": [["K", "2d", "1/3", "2/3", 0.4045], ["Ge", "2c", 0, 0, 0.2188], ["Ge", "2d", "1/3", "2/3", 0.8473], ["O", "1a", 0, 0, 0], ["O", "6i", 0.1717, 0.8283, 0.7068]], "relaxed_in": "r²SCAN", "before_relaxation": {"source": "a guess, made by putting other elements into another crystal's structure, and relaxing or resizing it with learned potentials", "space_group": "P-3m1", "cell": {"a": 5.536, "c": 8}, "sites": [["K", "2d", "1/3", "2/3", 0.4023], ["Ge", "2c", 0, 0, 0.217], ["Ge", "2d", "1/3", "2/3", 0.8493], ["O", "1a", 0, 0, 0], ["O", "6i", 0.1718, 0.8282, 0.7092]]}}, "notes_on_the_results": {"notes": ["Through its 4 O, Ge1 shares corners with 4 Ge (Ge–O–Ge 125 to 180°). Through its 3 O, Ge2 shares corners with 3 Ge (Ge–O–Ge 125°). That count leaves out K.", "The relaxed crystal is itself among the listed phases, one built by analogy with a form of K₂Pb₂Ge₂O₇.", "No moments survive from a start with parallel spins.", "The band gap is indirect, from a point near k = (0.11, 0.11, 0) to K. The least direct gap lies at Γ. Here k is in the reciprocal axes of the conventional cell."]}, "run_times": {"relaxation_and_ground_state": ["The learned potential PET-MAD, first guess at the structure, which DFT may not use (13 atoms): 15 s on 4 vCPUs (AMD EPYC).", "r²SCAN single point, 2 runs (13 atoms): 13 s (240 k-points) and 14 s (48 k-points, spin-polarised) on 4 vCPUs (Intel Xeon).", "r²SCAN relaxation (13 atoms, 48 k-points, 6 steps): 15 s on 4 vCPUs (Intel Xeon).", "r²SCAN single point with band energies, 2 runs (13 atoms, 48 k-points): 9 s (bands at 19 k-points) and 16 s (bands at 40 k-points) on 4 vCPUs (Intel Xeon).", "Together these used 5.5 vCPU-minutes."]}}